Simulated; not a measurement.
{"formula": "CuSiAsS", "space_group": "R3m", "property": "Raman spectrum", "method": {"name": "harmonic modes at Γ, from force constants, Born charges and Raman tensors by perturbation theory in r²SCAN, with Placzek's formula for a powder's areas at 532 nm and 300 K, off resonance", "program": "The DFT code, with our own scripts for the modes, their symmetries and their areas", "known_error": "In our tests on 40 insulators, half of 110 measured Raman lines were met within 1.4%, and nine in ten within 7%."}, "notes": ["Strongest means of largest area. Widths aren't calculated, and a narrow line may stand taller.", "Stability away from Γ wasn't calculated.", "The remaining notes are on the crystal's structure and ground state.", "r²SCAN puts Cu's and Ag's filled d levels too high, so such a compound's gap is typically 0.6 to 1.1 eV too narrow, and can close."], "caution": "Some of these results are doubtful; see the notes after them.", "values": {"lines_allowed_by_symmetry": 6, "strongest_line_cm-1": null, "strongest_line_percent_of_area": null, "strongest_line_efficiency_1e-9_per_cm_per_sr": null, "total_efficiency_1e-9_per_cm_per_sr": null, "lines": [{"frequency_cm-1": 77, "symmetry": "E", "area_percent_of_strongest": null, "kinetic_energy_and_motion": "Cu 41%, As 36%"}, {"frequency_cm-1": 165, "symmetry": "A1", "area_percent_of_strongest": null, "kinetic_energy_and_motion": "Cu 68%"}, {"frequency_cm-1": 262, "symmetry": "E", "area_percent_of_strongest": null, "kinetic_energy_and_motion": "S 72%, Cu 27%"}, {"frequency_cm-1": 290, "symmetry": "A1", "area_percent_of_strongest": null, "kinetic_energy_and_motion": "As 46%, S 42%"}, {"frequency_cm-1": 369, "symmetry": "E", "area_percent_of_strongest": null, "kinetic_energy_and_motion": "Si 74%, As 25%"}, {"frequency_cm-1": 561, "symmetry": "A1", "area_percent_of_strongest": null, "kinetic_energy_and_motion": "Si 67%, S 31%; stretches Si–S"}], "optical_modes_by_where_symmetry_allows_them": {"Raman and infrared": "3A1 + 3E"}, "mean_electronic_permittivity": 10.3}, "structure": {"cell": {"a": 3.774, "c": 18.502}, "sites": [["Cu", "3a", 0, 0, 0], ["Si", "3a", 0, 0, 0.4824], ["As", "3a", 0, 0, 0.8708], ["S", "3a", 0, 0, 0.3686]], "relaxed_in": "r²SCAN", "starting_structure": "a guess, made by putting other elements into another crystal's structure, and relaxing or resizing it with learned potentials"}, "ground_state": {"method": "r²SCAN", "program": "dft", "energy_above_hull_meV_per_atom": 0, "magnetic_order": "none"}, "notes_on_the_results": {"notes": ["In r²SCAN the least direct gap is only 0.62 eV, which is too small for us to rely on a response of third order.", "The program's own bound on the numerical error of the Raman tensors, in r²SCAN, stayed over a quarter of their largest entry on the meshes that were tried. That happens where the bands are light and the gap is narrow, and here the gap on the k-mesh is about 0.4 eV. So the lines' areas are unsettled, and nothing that rests on them counts as a value.", "By the unsettled areas, the line of largest area, at 262 cm⁻¹ and of symmetry E, has an efficiency of 5525 × 10⁻⁹ per cm and steradian, and 33% of the area of all the transverse lines. Together, they have 16974 in the same unit.", "The line at 561 cm⁻¹ is 98% as strong as the strongest, so a small error could make them change places.", "The Raman tensors hadn't settled with the k-points and the real-space grids. The DFT code bounds their error by 30% of the largest entry, and a strength goes as their square.", "With a least direct gap of only 0.62 eV in r²SCAN, the Raman strengths are rough, and in our test a gap of 1.2 eV gave ZnO the wrong strongest line. They grow fast as a gap narrows, so any error in the gap shows in them, and a laser of 2.33 eV that is near the real gap, or above it, gives other strengths, by resonance.", "Polar modes are given at their transverse frequencies, with only the Raman area that is scattered near those. Their longitudinal and oblique waves scatter at other frequencies, up to 578 cm⁻¹, and are left out of the lines, the total and the shares."]}, "run_times": {"this_property": ["r²SCAN DFPT Γ-point phonons, permittivity and Born charges with their ground state (4 atoms, 500 k-points, 2,048-point k-mesh for the field's response in a reduced basis): 92 s on 16 vCPUs (AMD EPYC).", "r²SCAN DFPT Raman tensors and χ⁽²⁾ with their ground state, 2 runs (4 atoms, 18×18×18 k-mesh for the field's response in a reduced basis): 16 min (6×6×6 k-mesh) and 26 min (8×8×8 k-mesh) on 16 vCPUs (AMD EPYC).", "Together these used 12 vCPU-hours."]}}